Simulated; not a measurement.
{"material": "P2₁/c Sr₂B₂O₅(101) on Pnma ScAlO₃(001)", "family": "junctions of semiconductors and insulators", "design": {"substrate": "ScAlO3", "film": "Sr2B2O5", "fit": 1}, "method": "One abrupt interface between two stoichiometric slabs in vacuum, at 0 K, with the film strained to the substrate. Indices are on the axes of each space group's standard setting. Each crystal was relaxed beforehand in r²SCAN+rVV10 in VASP. The learned potential PET-MAD ranked its faces and endings, and with D3 chose the arrangement, and but for magnetic metals and some other magnets set the film's thinning and inner displacements and each slab's far face, which DFT holds as they are. r²SCAN+rVV10 in our DFT code (PAW, 480 eV, dipole correction) relaxed up to 6 Å on each side of the interface, and the same atoms of each slab alone, for up to three pairs of endings. The values are those of the pair with the highest work of separation less the cost of its two cuts, which is the potential's less what the bare slabs gain in DFT. Band edges are those of the unstrained bulk crystals in HSE06, plus any spin–orbit shift from r²SCAN in VASP, lined up by the atoms' potentials in each slab's middle, and followed to the interface along any field there.", "check_against_measurements": {"summary": "The valence offsets were compared with published measurements on 103 pairs, whatever face was measured, and the conduction offsets on 40, many of them derived from measured gaps. They were 0.91 and 0.93 eV off (root mean square). Half of the valence offsets were within 0.38 eV, but 19 missed by over 1 eV, and the worst by 3.9 eV. Sorted afterwards, those with a face that is said to be made neutral by a partly filled plane, or with a warning of a field, did no better than predicting no change, and those with a gap of over 6 eV were about 1.2 eV off. The work and the dipole are unchecked. About a fifth of the library was added after this comparison: most of its magnets, ordered alloys and semimetals, every crystal of over 24 atoms, and those with Pr, Nd or a noble gas.", "properties": {"valence offset": {"bar": "missed, with a mean error in a change of 0.92 eV, against a bar of 0.35 and 1.76 for predicting no change", "least_change_taken_as_resolved": "0.95 eV"}, "conduction offset": {"bar": "missed, with a mean error in a change of 0.70 eV, against a bar of 0.35 and 1.42 for predicting no change", "least_change_taken_as_resolved": "0.95 eV"}}}, "warnings": ["Only those faces of Sr₂B₂O₅ that have small cells were tried, so it may have one of lower energy.", "Nothing tests how far the two crystals would react in time, or whether this interface could be grown. Other faces, endings or oxygen contents can give very different values."], "caution": "Some of these results are doubtful; see the notes after them.", "substrate": {"formula": "ScAlO3", "space_group": "Pnma", "lattice_lengths_A": [5.224, 7.183, 4.926], "face": "(001)", "cells_in_the_ending": 1, "outer_planes_before_relaxing": "O₂, O at 0.4 Å, Sc₂Al₂ at 0.9 Å, O at 1.5 Å", "on_the_relaxed_bare_face": "each element's outermost atom lies at a depth of 0.0 Å for O, 0.7 Å for Sc and 0.9 Å for Al", "hse06_gap_eV": 6.54, "r2scan_rvv10_gap_without_spin_orbit_coupling_eV": 5.15, "spin_orbit_coupling_included": false, "bare_ionisation_energy_eV": 7.71, "bare_electron_affinity_eV": 1.18}, "film": {"formula": "Sr2B2O5", "space_group": "P2_1/c", "lattice_lengths_A": [7.723, 5.335, 11.824], "face": "(101)", "cells_in_the_ending": 1, "outer_planes_before_relaxing": "Sr₂, B₄O₇ at 1.4 Å, O₃ at 1.7 Å, Sr₂ at 2.9 Å (the cut goes through a plane of Sr₃, and leaves it partly filled, with Sr₂)", "on_the_relaxed_bare_face": "each element's outermost atom lies at a depth of 0.0 Å for Sr, 0.7 Å for O and 1.0 Å for B", "note": "The lattice lengths are the unstrained crystal's, and the bare levels the strained film's.", "hse06_gap_eV": 6.17, "r2scan_rvv10_gap_without_spin_orbit_coupling_eV": 4.93, "spin_orbit_coupling_included": true, "bare_ionisation_energy_eV": 4.22, "bare_electron_affinity_eV": -1.95}, "fit": "1 cell of Sr₂B₂O₅(101) on 2 of ScAlO₃(001), with [010] along [100], in 75.0 Å² and 268 atoms; the film is strained by −1.0% and −2.1% in the plane and +1.7% along its normal", "values": {"valence_offset_eV": -0.6, "conduction_offset_eV": -0.97, "work_of_separation_J_per_m2": 1.24, "shortest_distance_across_A": 1.49, "interface_dipole_eV": -4.1, "alignment": "staggered (type II), with the lower conduction edge in Sr₂B₂O₅ and the higher valence edge in ScAlO₃"}, "standard_errors": {}, "definitions": {"valence_offset_eV": "The film's valence edge less the substrate's.", "conduction_offset_eV": "The film's conduction edge less the substrate's.", "work_of_separation_J_per_m2": "The energy to part the interface into two relaxed slabs, with the film still strained.", "shortest_distance_across_A": "The shortest distance between an atom of the substrate and one of the film.", "interface_dipole_eV": "How far joining raises the film's levels against the substrate's, from where a common vacuum level puts them."}, "search": ["the learned potential PET-MAD, with D3's dispersion, relaxed 32 placings, and has a work of separation of 1.20 J/m² for this one", "ScAlO₃ ends, before relaxing and in one cell of its face, in O₂, O at 0.4 Å, Sc₂Al₂ at 0.9 Å, O at 1.5 Å", "Sr₂B₂O₅ ends, before relaxing and in one cell of its face, in Sr₂, B₄O₇ at 1.4 Å, O₃ at 1.7 Å, Sr₂ at 2.9 Å (the cut goes through a plane of Sr₃, and leaves it partly filled, with Sr₂)"], "other_endings": [], "bonding": "shortest distance across 1.49 Å (B–O, the film's atom first); contacts within 1.17 times their covalent radii and 0.7 Å of both atoms' shortest: B–O 1.3 per nm² at 1.49 Å, O–Al 2.7 per nm² at 1.92–2.13 Å, Sr–O 5.3 per nm² at 2.28–2.92 Å, O–Sc 5.3 per nm² at 2.33–2.73 Å, Sr–Sc 1.3 per nm² at 3.05 Å", "structure": {"cell_A": [[5.224, 0.0, 0.0], [0.0, 14.366, 0.0], [0.0, 0.0, 51.84]], "symbols": "O O O Sc Al Al Sc O O O O O O Sc Al Al Sc O O O O O O Sc Al Al Sc O O O O O O Sc Al Al Sc O O O O O O Sc Al Al Sc O O O O O O Sc Al Al Sc O O O O O O Sc Al Al Sc O O O O O O Sc Al Al Sc O O O O O O Sc Al Al Sc O O O O O O Sc Al Al Sc O O O O O O Sc Al Al Sc O O O O O O Sc Al Al Sc O O O O O O Sc Al Al Sc O O O O O O Sc Al Al Sc O O O O O O Sc Al Al Sc O O O O O O Sc Al Al Sc O O O Sr Sr O O O B O B O B O O B O O O Sr Sr Sr Sr O O O B O O B B O O B O O O Sr Sr Sr Sr O O O B O O B B O O B O O O Sr Sr Sr Sr O O O B O B O B O O B O O O Sr Sr Sr Sr O O O B O O B B O O B O O O Sr Sr Sr Sr O O O B O O B B O O B O O O Sr Sr", "substrate_atoms": 160, "positions_from_the_learned_potential_A": [[0.85, 3.78, 6.78], [0.85, 7.0, 6.78], [2.44, 1.8, 7.09], [5.11, 5.39, 7.46], [2.49, 0.04, 7.64], [2.49, 3.55, 7.64], [0.34, 1.79, 7.52], [2.97, 5.39, 7.65], [4.16, 3.15, 8.53], [4.16, 0.44, 8.53], [1.63, 3.23, 9.22], [1.63, 0.36, 9.22], [0.25, 5.39, 9.46], [2.98, 1.8, 9.92], [5.21, 0.01, 10.05], [5.21, 3.58, 10.05], [2.22, 5.39, 10.23], [4.99, 1.8, 10.65], [3.64, 4.05, 11.01], [3.64, 6.72, 11.01], [1.02, 4.05, 11.59], [1.02, 6.72, 11.59], [2.39, 1.8, 11.94], [4.86, 5.39, 12.42], [2.61, 0.0, 12.53], [2.61, 3.59, 12.53], [0.36, 1.8, 12.63], [2.84, 5.39, 13.11], [4.21, 3.16, 13.47], [4.21, 0.43, 13.47], [1.59, 3.16, 14.05], [1.59, 0.43, 14.05], [0.22, 5.39, 14.4], [2.98, 1.8, 14.88], [0.0, 0.0, 14.99], [0.0, 3.59, 14.99], [2.25, 5.39, 15.09], [5.0, 1.8, 15.57], [3.63, 4.03, 15.93], [3.63, 6.75, 15.93], [1.02, 4.03, 16.51], [1.02, 6.75, 16.51], [2.39, 1.8, 16.87], [4.86, 5.39, 17.35], [2.61, 0.0, 17.45], [2.61, 3.59, 17.45], [0.36, 1.8, 17.56], [2.84, 5.39, 18.04], [4.21, 3.16, 18.39], [4.21, 0.43, 18.39], [1.59, 3.16, 18.97], [1.59, 0.43, 18.97], [0.22, 5.39, 19.33], [2.98, 1.8, 19.81], [0.0, 0.0, 19.91], [0.0, 3.59, 19.91], [2.25, 5.39, 20.02], [5.0, 1.8, 20.5], [3.63, 4.05, 20.86], [3.61, 6.73, 20.85], [1.05, 4.04, 21.43], [1.0, 6.72, 21.43], [2.42, 1.78, 21.82], [4.87, 5.32, 22.31], [2.65, 0.03, 22.43], [2.63, 3.57, 22.42], [0.39, 1.79, 22.54], [2.85, 5.38, 23.04], [4.31, 3.25, 23.24], [4.33, 0.27, 23.26], [1.62, 3.16, 23.96], [1.67, 0.41, 23.98], [0.28, 5.46, 24.44], [2.93, 1.9, 25.12], [0.05, 14.32, 24.89], [5.21, 3.62, 24.87], [2.43, 5.33, 25.11], [5.03, 1.75, 25.28], [3.58, 3.84, 25.69], [3.46, 7.05, 25.64], [0.85, 10.96, 6.78], [0.85, 14.18, 6.78], [2.44, 8.98, 7.09], [5.11, 12.57, 7.46], [2.49, 7.22, 7.64], [2.49, 10.73, 7.64], [0.34, 8.98, 7.52], [2.97, 12.57, 7.65], [4.16, 10.34, 8.53], [4.16, 7.62, 8.53], [1.63, 10.42, 9.22], [1.63, 7.55, 9.22], [0.25, 12.57, 9.46], [2.98, 8.98, 9.92], [5.21, 7.19, 10.05], [5.21, 10.77, 10.05], [2.22, 12.57, 10.23], [4.99, 8.98, 10.65], [3.64, 11.24, 11.01], [3.64, 13.91, 11.01], [1.02, 11.23, 11.59], [1.02, 13.91, 11.59], [2.39, 8.98, 11.94], [4.86, 12.57, 12.42], [2.61, 7.18, 12.53], [2.61, 10.77, 12.53], [0.36, 8.98, 12.63], [2.84, 12.57, 13.11], [4.21, 10.34, 13.47], [4.21, 7.62, 13.47], [1.59, 10.34, 14.05], [1.59, 7.62, 14.05], [0.22, 12.57, 14.4], [2.98, 8.98, 14.88], [0.0, 7.18, 14.99], [0.0, 10.77, 14.99], [2.25, 12.57, 15.09], [5.0, 8.98, 15.57], [3.63, 11.21, 15.93], [3.63, 13.93, 15.93], [1.02, 11.21, 16.51], [1.02, 13.93, 16.51], [2.39, 8.98, 16.87], [4.86, 12.57, 17.35], [2.61, 7.18, 17.45], [2.61, 10.77, 17.45], [0.36, 8.98, 17.56], [2.84, 12.57, 18.04], [4.21, 10.34, 18.39], [4.21, 7.62, 18.39], [1.59, 10.34, 18.97], [1.59, 7.62, 18.97], [0.22, 12.57, 19.33], [2.98, 8.98, 19.81], [0.0, 7.18, 19.91], [0.0, 10.77, 19.91], [2.25, 12.57, 20.02], [5.0, 8.98, 20.5], [3.62, 11.22, 20.83], [3.64, 13.91, 20.87], [1.0, 11.24, 21.42], [1.05, 13.92, 21.44], [2.37, 8.98, 21.78], [4.87, 12.64, 22.28], [2.57, 7.11, 22.35], [2.58, 10.81, 22.32], [0.37, 8.97, 22.43], [2.85, 12.56, 22.98], [4.17, 10.31, 23.2], [4.16, 7.66, 23.21], [1.51, 10.34, 23.85], [1.48, 7.66, 23.83], [0.28, 12.5, 24.46], [2.94, 8.95, 24.46], [5.06, 7.23, 24.73], [5.07, 10.73, 24.7], [2.37, 12.58, 24.96], [5.06, 9.0, 25.4], [3.46, 10.97, 25.59], [3.62, 14.05, 25.83], [1.13, 12.2, 45.06], [2.87, 4.9, 44.96], [4.37, 3.16, 44.32], [5.16, 14.07, 44.3], [4.91, 10.66, 44.11], [3.86, 14.25, 44.02], [0.07, 8.39, 43.7], [3.34, 2.48, 43.77], [4.47, 6.24, 44.03], [0.34, 7.03, 43.88], [2.17, 3.13, 43.45], [3.38, 1.11, 43.49], [0.6, 9.7, 43.83], [2.91, 13.27, 44.06], [1.92, 9.97, 43.7], [1.57, 6.48, 43.76], [0.35, 4.45, 42.51], [3.45, 11.54, 42.36], [3.07, 7.99, 42.43], [1.21, 0.64, 42.31], [5.03, 12.88, 41.07], [4.41, 9.71, 40.98], [3.86, 6.18, 40.92], [0.53, 9.72, 40.82], [3.91, 3.87, 40.7], [4.88, 1.79, 40.86], [1.02, 12.37, 40.84], [3.71, 2.46, 40.72], [2.15, 13.12, 40.84], [1.27, 10.96, 40.73], [3.12, 5.07, 40.71], [1.33, 8.64, 40.66], [1.78, 4.99, 40.56], [2.54, 1.86, 40.47], [3.8, 14.25, 39.41], [0.51, 6.74, 39.27], [0.94, 3.07, 39.12], [2.87, 9.92, 38.98], [4.17, 7.94, 37.84], [4.91, 4.83, 37.81], [0.2, 1.19, 37.7], [3.57, 4.78, 37.65], [0.16, 13.25, 37.64], [4.43, 11.14, 37.64], [2.97, 7.37, 37.62], [0.36, 11.85, 37.58], [1.82, 8.08, 37.57], [2.77, 5.97, 37.56], [0.96, 0.08, 37.55], [2.81, 3.66, 37.5], [2.3, 0.02, 37.39], [1.56, 11.28, 37.36], [0.26, 9.29, 36.22], [3.55, 1.78, 36.08], [3.12, 12.48, 35.93], [1.19, 4.96, 35.78], [5.11, 2.98, 34.65], [4.37, 14.24, 34.62], [3.86, 10.6, 34.5], [0.49, 14.18, 34.45], [3.9, 8.29, 34.44], [1.08, 2.41, 34.42], [4.85, 6.18, 34.44], [3.69, 6.89, 34.39], [2.24, 3.11, 34.37], [1.29, 1.01, 34.37], [3.1, 9.48, 34.35], [1.25, 13.06, 34.31], [1.76, 9.43, 34.19], [2.5, 6.32, 34.16], [3.8, 4.33, 33.02], [0.51, 11.19, 32.88], [0.94, 7.52, 32.73], [2.87, 0.0, 32.59], [4.18, 12.41, 31.5], [4.85, 9.28, 31.57], [0.07, 5.55, 31.35], [3.52, 9.21, 31.4], [0.09, 3.2, 31.21], [4.62, 1.08, 30.4], [3.0, 11.83, 31.31], [0.43, 1.84, 30.85], [1.84, 12.53, 31.24], [2.74, 10.42, 31.33], [0.83, 4.45, 31.11], [2.78, 8.09, 31.22], [2.17, 4.45, 30.88], [1.7, 1.4, 30.86], [0.48, 13.24, 29.39], [3.5, 6.3, 29.68], [3.15, 2.73, 29.49], [0.98, 9.75, 29.64], [5.01, 7.73, 28.56], [4.93, 4.2, 28.45], [2.78, 1.38, 27.28], [0.49, 4.69, 27.49], [3.22, 13.49, 28.18], [4.33, 11.4, 28.71], [0.97, 7.23, 28.14], [3.16, 12.06, 28.36], [2.11, 7.91, 28.36], [1.12, 5.97, 27.48], [2.72, 14.29, 26.99], [0.95, 3.94, 26.45], [1.36, 13.9, 26.53], [2.0, 11.41, 28.25], [3.67, 9.39, 27.42], [0.25, 1.73, 27.51]], "relaxed_positions_A": [[0.85, 3.78, 6.78], [0.85, 7.0, 6.78], [2.44, 1.8, 7.09], [5.11, 5.39, 7.46], [2.49, 0.04, 7.64], [2.49, 3.55, 7.64], [0.34, 1.79, 7.52], [2.97, 5.39, 7.65], [4.16, 3.15, 8.53], [4.16, 0.44, 8.53], [1.63, 3.23, 9.22], [1.63, 0.36, 9.22], [0.25, 5.39, 9.46], [2.98, 1.8, 9.92], [5.21, 0.01, 10.05], [5.21, 3.58, 10.05], [2.22, 5.39, 10.23], [4.99, 1.8, 10.65], [3.64, 4.05, 11.01], [3.64, 6.72, 11.01], [1.02, 4.05, 11.59], [1.02, 6.72, 11.59], [2.39, 1.8, 11.94], [4.86, 5.39, 12.42], [2.61, 0.0, 12.53], [2.61, 3.59, 12.53], [0.36, 1.8, 12.63], [2.84, 5.39, 13.11], [4.21, 3.16, 13.47], [4.21, 0.43, 13.47], [1.59, 3.16, 14.05], [1.59, 0.43, 14.05], [0.22, 5.39, 14.4], [2.98, 1.8, 14.88], [0.0, 0.0, 14.99], [0.0, 3.59, 14.99], [2.25, 5.39, 15.09], [5.0, 1.8, 15.57], [3.63, 4.03, 15.93], [3.63, 6.75, 15.93], [1.02, 4.03, 16.51], [1.02, 6.75, 16.51], [2.39, 1.8, 16.87], [4.86, 5.39, 17.35], [2.61, 0.0, 17.45], [2.61, 3.59, 17.45], [0.36, 1.8, 17.56], [2.84, 5.39, 18.04], [4.21, 3.16, 18.39], [4.21, 0.43, 18.39], [1.59, 3.16, 18.97], [1.59, 0.43, 18.97], [0.22, 5.39, 19.33], [2.98, 1.8, 19.81], [0.0, 0.0, 19.91], [0.0, 3.59, 19.91], [2.25, 5.39, 20.02], [5.0, 1.8, 20.5], [3.63, 4.04, 20.86], [3.61, 6.73, 20.85], [1.05, 4.05, 21.43], [1.0, 6.73, 21.44], [2.4, 1.79, 21.81], [4.86, 5.33, 22.29], [2.65, 0.02, 22.42], [2.63, 3.58, 22.41], [0.39, 1.76, 22.55], [2.86, 5.39, 23.04], [4.29, 3.22, 23.23], [4.33, 0.26, 23.28], [1.61, 3.15, 23.94], [1.68, 0.4, 23.98], [0.27, 5.46, 24.38], [2.98, 1.91, 25.04], [0.07, 14.31, 24.9], [5.21, 3.65, 24.82], [2.41, 5.35, 25.11], [5.04, 1.76, 25.25], [3.58, 3.84, 25.66], [3.46, 7.04, 25.62], [0.85, 10.96, 6.78], [0.85, 14.18, 6.78], [2.44, 8.98, 7.09], [5.11, 12.57, 7.46], [2.49, 7.22, 7.64], [2.49, 10.73, 7.64], [0.34, 8.98, 7.52], [2.97, 12.57, 7.65], [4.16, 10.34, 8.53], [4.16, 7.62, 8.53], [1.63, 10.42, 9.22], [1.63, 7.55, 9.22], [0.25, 12.57, 9.46], [2.98, 8.98, 9.92], [5.21, 7.19, 10.05], [5.21, 10.77, 10.05], [2.22, 12.57, 10.23], [4.99, 8.98, 10.65], [3.64, 11.24, 11.01], [3.64, 13.91, 11.01], [1.02, 11.23, 11.59], [1.02, 13.91, 11.59], [2.39, 8.98, 11.94], [4.86, 12.57, 12.42], [2.61, 7.18, 12.53], [2.61, 10.77, 12.53], [0.36, 8.98, 12.63], [2.84, 12.57, 13.11], [4.21, 10.34, 13.47], [4.21, 7.62, 13.47], [1.59, 10.34, 14.05], [1.59, 7.62, 14.05], [0.22, 12.57, 14.4], [2.98, 8.98, 14.88], [0.0, 7.18, 14.99], [0.0, 10.77, 14.99], [2.25, 12.57, 15.09], [5.0, 8.98, 15.57], [3.63, 11.21, 15.93], [3.63, 13.93, 15.93], [1.02, 11.21, 16.51], [1.02, 13.93, 16.51], [2.39, 8.98, 16.87], [4.86, 12.57, 17.35], [2.61, 7.18, 17.45], [2.61, 10.77, 17.45], [0.36, 8.98, 17.56], [2.84, 12.57, 18.04], [4.21, 10.34, 18.39], [4.21, 7.62, 18.39], [1.59, 10.34, 18.97], [1.59, 7.62, 18.97], [0.22, 12.57, 19.33], [2.98, 8.98, 19.81], [0.0, 7.18, 19.91], [0.0, 10.77, 19.91], [2.25, 12.57, 20.02], [5.0, 8.98, 20.5], [3.61, 11.22, 20.83], [3.64, 13.91, 20.87], [1.01, 11.23, 21.43], [1.05, 13.92, 21.44], [2.37, 8.97, 21.79], [4.87, 12.63, 22.28], [2.57, 7.11, 22.35], [2.58, 10.81, 22.33], [0.38, 8.96, 22.43], [2.86, 12.55, 22.99], [4.18, 10.31, 23.19], [4.17, 7.65, 23.21], [1.52, 10.33, 23.86], [1.5, 7.64, 23.85], [0.29, 12.49, 24.47], [2.97, 8.94, 24.46], [5.08, 7.22, 24.75], [5.09, 10.72, 24.7], [2.38, 12.56, 24.97], [5.07, 9.0, 25.4], [3.48, 10.96, 25.58], [3.64, 14.02, 25.83], [1.03, 12.16, 45.15], [2.77, 4.86, 45.06], [4.27, 3.12, 44.41], [5.06, 14.03, 44.39], [4.81, 10.62, 44.2], [3.76, 14.2, 44.11], [-0.03, 8.34, 43.79], [3.24, 2.44, 43.86], [4.37, 6.19, 44.12], [0.23, 6.99, 43.97], [2.07, 3.08, 43.54], [3.28, 1.07, 43.58], [0.5, 9.65, 43.92], [2.81, 13.23, 44.15], [1.82, 9.93, 43.79], [1.47, 6.44, 43.85], [0.25, 4.4, 42.6], [3.35, 11.49, 42.45], [2.97, 7.95, 42.52], [1.11, 0.6, 42.4], [4.93, 12.83, 41.16], [4.31, 9.66, 41.07], [3.76, 6.13, 41.01], [0.43, 9.68, 40.91], [3.81, 3.82, 40.8], [4.78, 1.74, 40.95], [0.92, 12.32, 40.94], [3.6, 2.41, 40.81], [2.05, 13.08, 40.93], [1.17, 10.91, 40.83], [3.02, 5.02, 40.8], [1.23, 8.59, 40.75], [1.68, 4.94, 40.65], [2.44, 1.81, 40.56], [3.7, 14.21, 39.51], [0.41, 6.7, 39.36], [0.83, 3.03, 39.22], [2.77, 9.88, 39.07], [4.07, 7.9, 37.93], [4.81, 4.78, 37.9], [0.1, 1.15, 37.79], [3.47, 4.73, 37.74], [0.06, 13.21, 37.73], [4.33, 11.1, 37.73], [2.87, 7.32, 37.71], [0.26, 11.8, 37.67], [1.72, 8.03, 37.66], [2.67, 5.92, 37.65], [0.85, 0.03, 37.64], [2.71, 3.61, 37.6], [2.2, -0.02, 37.48], [1.46, 11.23, 37.45], [0.16, 9.25, 36.31], [3.45, 1.74, 36.17], [3.02, 12.43, 36.02], [1.08, 4.92, 35.88], [5.01, 2.93, 34.74], [4.27, 14.19, 34.71], [3.76, 10.55, 34.59], [0.39, 14.14, 34.55], [3.8, 8.25, 34.53], [0.98, 2.36, 34.51], [4.75, 6.14, 34.53], [3.59, 6.84, 34.48], [2.14, 3.07, 34.46], [1.18, 0.96, 34.46], [3.0, 9.44, 34.45], [1.15, 13.02, 34.4], [1.66, 9.39, 34.29], [2.4, 6.27, 34.25], [3.7, 4.29, 33.11], [0.41, 11.14, 32.97], [0.83, 7.47, 32.82], [2.77, -0.04, 32.68], [4.06, 12.45, 31.66], [4.79, 9.26, 31.62], [0.02, 5.54, 31.47], [3.45, 9.21, 31.49], [0.11, 3.21, 31.24], [5.2, 1.27, 29.89], [2.9, 11.84, 31.38], [0.71, 1.97, 30.8], [1.73, 12.51, 31.21], [2.68, 10.42, 31.46], [0.81, 4.48, 31.15], [2.71, 8.09, 31.32], [2.13, 4.52, 30.85], [1.95, 1.64, 31.2], [0.54, 13.2, 29.15], [3.52, 6.34, 29.76], [3.28, 2.77, 29.49], [0.99, 9.74, 29.71], [5.03, 7.79, 28.63], [4.92, 4.38, 28.46], [2.83, 1.38, 27.3], [0.45, 4.83, 27.43], [3.21, 13.44, 28.18], [4.31, 11.35, 28.75], [0.95, 7.29, 28.12], [3.17, 12.02, 28.34], [2.12, 7.89, 28.41], [0.98, 6.13, 27.3], [2.75, 14.3, 26.99], [0.95, 4.0, 26.44], [1.35, 13.93, 26.57], [2.0, 11.34, 28.2], [3.67, 9.35, 27.4], [0.34, 1.84, 27.46]], "largest_force_eV_per_A": 0.038}, "notes_on_the_results": {"warnings": ["Sr₂B₂O₅'s bare levels, and so the dipole, are those of its partly filled plane, and may be far from a real surface's. So may the line-up, where the crystals hardly bond.", "The joined cell has rearranged, moving an atom of O in Sr₂B₂O₅ by 1.8 Å, and another search could end elsewhere."]}, "run_times": ["structure search with the learned potential PET-MAD and D3 (268 atoms): 1,023 s on 16 vCPUs (Intel Xeon).", "r²SCAN+rVV10 potentials and edges of a bulk crystal in our DFT code, 2 runs (20 to 36 atoms): 5 to 8 s each on 16 vCPUs (AMD EPYC).", "HSE06 band edges of a bulk crystal in our DFT code (20 atoms): 11 s on 16 vCPUs (AMD EPYC).", "HSE06 band edges of a bulk crystal in our DFT code (36 atoms): 28 s on 60 vCPUs (AMD EPYC).", "r²SCAN+rVV10 relaxation of a slab in our DFT code, 3 runs (108 to 268 atoms): 113 to 924 s each on 16 vCPUs (AMD EPYC).", "r²SCAN+rVV10 single point of a slab in our DFT code, 3 runs (108 to 268 atoms): 113 to 247 s each on 16 vCPUs (AMD EPYC)."]}